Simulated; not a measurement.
{"series": "Adsorption of the hydrides of group 15 on bare hexagonal La₂O₃(0001)", "what_changes": "the element", "about": "These values are gathered from the members' own records, and the series may have further members that aren't given here. A pair of members is compared in the methods that have both. The methods disagree on it if two put it in opposite orders, each by more than any stated margin, and it's otherwise too close to tell if one is within that margin. Signs are counted likewise. A percentage is null where the mean size is within the margin. Agreement between methods doesn't show that they're right.", "quantities": [{"quantity": "adsorption energy, in eV", "methods_and_checks": ["Plane-wave PAW DFT, with one adsorbate in a periodic slab's cell. A learned potential proposed the poses, r²SCAN+rVV10 relaxed the best, and the other functionals took its lowest structure, which they relaxed again on metals and left as it was elsewhere, so another form may be lower in them. Each value is for the lowest structure found in which the adsorbate stays whole, counted from the clean slab and the free adsorbate, and is negative for binding. A member that reacted in every start, or in effect in its lowest structure, is missing. Reactions weren't searched for and no barrier was calculated, so a member with no remark on a lower product may be only metastable too. Members can also differ in their cell, as each one's coverage shows, and unlike surfaces in their slab's thickness and in how fully they're ended."], "members": [{"member": "NH3", "note": "0.8 per nm²; N bonded to the surface's La at 2.71 Å", "r²SCAN+rVV10": -0.68, "rev-vdW-DF2": -0.62, "RPBE-D3": -0.56, "HSE06-D3": -0.7, "ωB97M-V": -0.69}, {"member": "PH3", "note": "0.8 per nm²; P bonded to the surface's La at 3.25 Å; its class is unchecked against measurements", "r²SCAN+rVV10": -0.39, "rev-vdW-DF2": -0.34, "RPBE-D3": -0.33, "HSE06-D3": -0.52, "ωB97M-V": -0.4}, {"member": "AsH3", "note": "0.8 per nm²; As bonded to the surface's La at 3.37 Å; its class is unchecked against measurements", "r²SCAN+rVV10": -0.36, "rev-vdW-DF2": -0.3, "RPBE-D3": -0.33, "HSE06-D3": -0.51, "ωB97M-V": -0.38}], "agreement": {"margin": 0.05, "all methods": {"on_each_member's_sign": {"agree": 3, "disagree": 0}, "on_each_pair's_order": {"agree": 2, "disagree": 0, "too_close_to_tell": 1}}, "rev-vdW-DF2 against r²SCAN+rVV10": {"on_each_member's_sign": {"agree": 3, "disagree": 0}, "on_each_pair's_order": {"agree": 2, "disagree": 0, "too_close_to_tell": 1}, "mean_difference": 0.0567, "mean_absolute_difference_as_percent_of_the_mean_size": 11.9, "mean_absolute_difference_in_changes_between_members_as_percent_of_their_mean_size": 3.1}, "RPBE-D3 against r²SCAN+rVV10": {"on_each_member's_sign": {"agree": 3, "disagree": 0}, "on_each_pair's_order": {"agree": 2, "disagree": 0, "too_close_to_tell": 1}, "mean_difference": 0.07, "mean_absolute_difference_as_percent_of_the_mean_size": 14.7, "mean_absolute_difference_in_changes_between_members_as_percent_of_their_mean_size": 28.1}, "HSE06-D3 against r²SCAN+rVV10": {"on_each_member's_sign": {"agree": 3, "disagree": 0}, "on_each_pair's_order": {"agree": 2, "disagree": 0, "too_close_to_tell": 1}, "mean_difference": -0.1, "mean_absolute_difference_as_percent_of_the_mean_size": 21.0, "mean_absolute_difference_in_changes_between_members_as_percent_of_their_mean_size": 40.6}, "ωB97M-V against r²SCAN+rVV10": {"on_each_member's_sign": {"agree": 3, "disagree": 0}, "on_each_pair's_order": {"agree": 2, "disagree": 0, "too_close_to_tell": 1}, "mean_difference": -0.0133, "mean_absolute_difference_as_percent_of_the_mean_size": 2.8, "mean_absolute_difference_in_changes_between_members_as_percent_of_their_mean_size": 3.1}}}]}